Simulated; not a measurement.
{"material": "P6₃/mmc SrIn₂P₂(0001) on P4/ncc Sr₃SiO₅(101)", "family": "junctions of semiconductors and insulators", "design": {"substrate": "Sr3SiO5", "film": "SrIn2P2", "fit": 1}, "method": "One abrupt interface between two stoichiometric slabs in vacuum, at 0 K, with the film strained to the substrate. Indices are on the axes of each space group's standard setting. Each crystal was relaxed beforehand in r²SCAN+rVV10 in VASP. The learned potential PET-MAD ranked its faces and endings, and with D3 chose the arrangement, and but for magnetic metals and some other magnets set the film's thinning and inner displacements and each slab's far face, which DFT holds as they are. r²SCAN+rVV10 in our DFT code (PAW, 480 eV, dipole correction) relaxed up to 6 Å on each side of the interface, and the same atoms of each slab alone, for up to three pairs of endings. The values are those of the pair with the highest work of separation less the cost of its two cuts, which is the potential's less what the bare slabs gain in DFT. Band edges are those of the unstrained bulk crystals in HSE06, plus any spin–orbit shift from r²SCAN in VASP, lined up by the atoms' potentials in each slab's middle, and followed to the interface along any field there.", "check_against_measurements": {"summary": "The valence offsets were compared with published measurements on 103 pairs, whatever face was measured, and the conduction offsets on 40, many of them derived from measured gaps. They were 0.91 and 0.93 eV off (root mean square). Half of the valence offsets were within 0.38 eV, but 19 missed by over 1 eV, and the worst by 3.9 eV. Sorted afterwards, those with a face that is said to be made neutral by a partly filled plane, or with a warning of a field, did no better than predicting no change, and those with a gap of over 6 eV were about 1.2 eV off. The work and the dipole are unchecked. About a fifth of the library was added after this comparison: most of its magnets, ordered alloys and semimetals, every crystal of over 24 atoms, and those with Pr, Nd or a noble gas.", "properties": {"valence offset": {"bar": "missed, with a mean error in a change of 0.92 eV, against a bar of 0.35 and 1.76 for predicting no change", "least_change_taken_as_resolved": "0.95 eV"}, "conduction offset": {"bar": "missed, with a mean error in a change of 0.70 eV, against a bar of 0.35 and 1.42 for predicting no change", "least_change_taken_as_resolved": "0.95 eV"}}}, "warnings": ["Only those faces of Sr₃SiO₅ that have small cells were tried, so it may have one of lower energy.", "Nothing tests how far the two crystals would react in time, or whether this interface could be grown. Other faces, endings or oxygen contents can give very different values."], "caution": "Some of these results are doubtful; see the notes after them.", "substrate": {"formula": "Sr3SiO5", "space_group": "P4/ncc", "lattice_lengths_A": [6.902, 6.902, 10.787], "face": "(101)", "cells_in_the_ending": 1, "outer_planes_before_relaxing": "O₃, Sr₂O at 1.1 Å, Sr₂Si₂O₂ at 1.4 Å, Sr₂O at 1.8 Å (the cut goes through a plane of O₄, and leaves it partly filled, with O₃)", "on_the_relaxed_bare_face": "each element's outermost atom lies at a depth of 0.0 Å for O, 0.5 Å for Sr and 1.0 Å for Si", "hse06_gap_eV": 5.61, "r2scan_rvv10_gap_without_spin_orbit_coupling_eV": 4.64, "spin_orbit_coupling_included": true, "bare_ionisation_energy_eV": 5.8, "bare_electron_affinity_eV": 0.19}, "film": {"formula": "SrIn2P2", "space_group": "P6_3/mmc", "lattice_lengths_A": [4.108, 4.108, 17.88], "face": "(0001)", "cells_in_the_ending": 1, "outer_planes_before_relaxing": "In, P at 1.1 Å", "on_the_relaxed_bare_face": "each element's outermost atom lies at a depth of 0.0 Å for In, 1.7 Å for P and 3.7 Å for Sr", "note": "The lattice lengths are the unstrained crystal's, and the bare levels the strained film's.", "hse06_gap_eV": 1.0, "r2scan_rvv10_gap_without_spin_orbit_coupling_eV": 0.78, "spin_orbit_coupling_included": true, "bare_ionisation_energy_eV": 4.53, "bare_electron_affinity_eV": 3.52}, "fit": "6 cells of SrIn₂P₂(0001) on 1 of Sr₃SiO₅(101), with [1-100] along [010], in 88.4 Å² and 216 atoms; the film is strained by +3.9% and −3.0% in the plane and −0.2% along its normal", "values": {"valence_offset_eV": 2.89, "conduction_offset_eV": -1.72, "work_of_separation_J_per_m2": 1.55, "shortest_distance_across_A": 2.03, "interface_dipole_eV": 1.61, "alignment": "straddling (type I), with the lower conduction edge in SrIn₂P₂ and the higher valence edge in SrIn₂P₂"}, "standard_errors": {"work_of_separation_J_per_m2": 0.02, "valence_offset_eV": 0.01, "conduction_offset_eV": 0.01, "interface_dipole_eV": 0.02, "shortest_distance_across_A": 0.01}, "definitions": {"valence_offset_eV": "The film's valence edge less the substrate's.", "conduction_offset_eV": "The film's conduction edge less the substrate's.", "work_of_separation_J_per_m2": "The energy to part the interface into two relaxed slabs, with the film still strained.", "shortest_distance_across_A": "The shortest distance between an atom of the substrate and one of the film.", "interface_dipole_eV": "How far joining raises the film's levels against the substrate's, from where a common vacuum level puts them.", "standard_errors": "Rough allowances for tied endings, a field in a slab, charge in r²SCAN's bands or a semimetal's gap on the k-mesh. They aren't statistical, and leave out the method's own error."}, "search": ["the learned potential PET-MAD, with D3's dispersion, relaxed 32 placings of 2 pairs of endings, and has a work of separation of 1.54 J/m² for this one", "Sr₃SiO₅ ends, before relaxing and in one cell of its face, in O₃, Sr₂O at 1.1 Å, Sr₂Si₂O₂ at 1.4 Å, Sr₂O at 1.8 Å (the cut goes through a plane of O₄, and leaves it partly filled, with O₃)", "SrIn₂P₂ ends, before relaxing and in one cell of its face, in In, P at 1.1 Å"], "other_endings": ["in the same DFT with Sr₃SiO₅ ending in O₂, O at 0.5 Å, Sr₂O at 1.2 Å, Sr₂Si₂O₂ at 1.6 Å (the cut goes through a plane of O₄, and leaves it partly filled, with O₂), which ranks 0.04 J/m² behind: valence offset +2.90 eV, conduction offset −1.71 eV, dipole +1.58 eV and work of separation 1.58 J/m², with a bare ionisation energy of 5.85 eV for Sr₃SiO₅ and In–O nearest across (its joined cell's furthest atom, of O, moved 0.47 Å; less sure, for next to no gap in the joined cell and states deep in a bare slab's gap)", "another pair of endings ties with the first, in this ranking or in the potential's alone, so its values could have come first"], "bonding": "shortest distance across 2.03 Å (In–O, the film's atom first); contacts within 1.17 times their covalent radii and 0.7 Å of both atoms' shortest: In–O 3.4 per nm² at 2.03–2.19 Å, In–Sr 10.2 per nm² at 3.24–3.86 Å", "structure": {"cell_A": [[6.902, 0.0, 0.0], [0.0, 12.807, 0.0], [0.0, 0.0, 60.48]], "symbols": "O O O Sr Sr O O Sr Si Si Sr O O Sr Sr O O O O O O Sr Sr O O Sr Si Si Sr O O Sr Sr O O O O O O Sr Sr O O Sr Si Si Sr O O Sr Sr O O O O O O Sr Sr O O Sr Si Si Sr O O Sr Sr O O O O O O Sr Sr O O Sr Si Si Sr O O Sr Sr O O O O O O Sr Sr O O Sr Si Si Sr O O Sr Sr O O O O O O Sr Sr O O Sr Si Si Sr O O Sr Sr O O O In P Sr P In In P Sr P In In P Sr P In In P Sr P In In P Sr P In In P Sr P In In P Sr P In In P Sr P In In P Sr P In In P Sr P In In P Sr P In In P Sr P In In P Sr P In In P Sr P In In P Sr P In In P Sr P In In P Sr P In In P Sr P In", "substrate_atoms": 126, "positions_from_the_learned_potential_A": [[4.91, 7.38, 7.58], [0.04, 10.2, 7.49], [1.44, 1.94, 7.69], [1.24, 4.51, 8.22], [4.88, 10.96, 7.98], [6.03, 0.42, 8.27], [2.39, 6.67, 8.24], [3.73, 1.69, 8.69], [0.07, 1.72, 8.56], [3.61, 7.8, 8.45], [0.26, 8.15, 8.35], [6.03, 3.08, 8.49], [3.04, 9.32, 8.46], [1.33, 11.63, 8.65], [4.84, 5.22, 8.96], [4.12, 7.47, 9.99], [3.43, 12.4, 9.66], [0.6, 1.48, 10.1], [2.82, 3.83, 9.9], [0.01, 5.54, 10.02], [5.65, 10.28, 10.3], [2.15, 6.47, 11.02], [5.64, 12.79, 11.02], [0.73, 8.53, 10.96], [4.46, 2.22, 11.23], [3.37, 9.83, 11.18], [3.46, 3.5, 11.39], [6.84, 9.91, 11.35], [6.85, 3.43, 11.49], [0.98, 11.16, 11.31], [4.25, 4.86, 11.8], [2.14, 0.49, 11.75], [5.6, 7.0, 11.79], [2.38, 3.06, 12.54], [3.45, 7.87, 12.69], [6.18, 9.65, 12.84], [4.18, 12.03, 12.86], [0.0, 1.0, 13.0], [1.08, 5.81, 13.15], [1.28, 8.33, 13.92], [4.73, 1.92, 13.92], [6.18, 3.95, 13.93], [2.38, 10.54, 14.23], [3.45, 5.43, 14.26], [0.0, 5.37, 14.3], [3.45, 11.77, 14.3], [0.0, 11.71, 14.34], [5.83, 6.59, 14.37], [2.73, 0.38, 14.67], [1.28, 2.4, 14.68], [4.73, 8.81, 14.68], [4.53, 11.32, 15.45], [3.45, 3.33, 15.6], [0.72, 5.11, 15.74], [2.73, 7.48, 15.76], [0.0, 9.26, 15.91], [5.83, 1.27, 16.06], [2.17, 10.19, 16.83], [5.62, 3.78, 16.83], [0.72, 12.21, 16.84], [4.53, 6.0, 17.13], [3.45, 0.89, 17.17], [3.45, 7.23, 17.21], [0.0, 0.82, 17.21], [0.0, 7.16, 17.25], [1.08, 2.05, 17.28], [4.18, 8.64, 17.58], [2.17, 4.26, 17.58], [5.62, 10.67, 17.58], [2.38, 6.78, 18.35], [3.45, 11.6, 18.51], [6.18, 0.56, 18.65], [4.18, 2.94, 18.67], [0.0, 4.72, 18.81], [1.08, 9.53, 18.97], [1.28, 12.05, 19.74], [4.73, 5.64, 19.74], [6.18, 7.67, 19.74], [2.38, 1.45, 20.04], [3.45, 9.15, 20.07], [0.0, 9.09, 20.11], [3.45, 2.68, 20.11], [0.0, 2.62, 20.15], [5.83, 10.31, 20.19], [2.73, 4.1, 20.48], [1.28, 6.12, 20.49], [4.73, 12.53, 20.49], [4.53, 2.24, 21.26], [3.45, 7.05, 21.42], [0.72, 8.83, 21.56], [2.73, 11.2, 21.58], [0.01, 0.21, 21.7], [5.78, 4.95, 21.97], [2.18, 1.11, 22.63], [5.63, 7.53, 22.62], [0.79, 3.19, 22.68], [4.48, 9.71, 23.0], [3.4, 4.63, 22.99], [3.45, 10.97, 23.02], [0.01, 4.56, 23.07], [6.89, 10.91, 23.04], [1.02, 5.85, 23.12], [4.21, 12.39, 23.33], [2.2, 8.06, 23.38], [5.65, 1.59, 23.38], [2.37, 10.62, 24.18], [3.45, 2.47, 24.4], [6.3, 4.26, 24.57], [4.3, 6.67, 24.48], [6.9, 8.5, 24.61], [1.01, 0.54, 24.7], [1.36, 2.9, 25.56], [4.82, 9.27, 25.61], [6.17, 11.41, 25.42], [2.52, 5.05, 25.63], [3.52, 12.74, 25.82], [6.85, 0.01, 25.85], [3.41, 6.4, 25.83], [0.2, 6.41, 25.81], [5.76, 1.22, 25.97], [2.49, 7.71, 26.01], [1.31, 9.94, 26.3], [4.69, 3.52, 26.24], [4.46, 6.13, 27.07], [3.51, 10.65, 27.06], [0.87, 12.56, 27.17], [1.04, 1.91, 52.99], [6.85, 12.58, 51.78], [2.29, 12.58, 49.86], [1.18, 1.91, 47.88], [0.06, 12.58, 46.76], [0.06, 12.58, 43.98], [1.18, 1.91, 42.85], [2.31, 12.58, 40.91], [6.9, 12.58, 38.96], [1.11, 1.91, 37.84], [1.1, 1.91, 35.05], [6.89, 12.58, 33.93], [2.35, 12.59, 32.02], [1.21, 1.92, 30.21], [0.19, 12.63, 29.16], [1.04, 6.18, 52.99], [6.85, 4.05, 51.78], [2.29, 4.05, 49.86], [1.18, 6.18, 47.88], [0.06, 4.04, 46.76], [0.06, 4.04, 43.98], [1.18, 6.18, 42.85], [2.31, 4.04, 40.91], [6.9, 4.04, 38.96], [1.11, 6.18, 37.84], [1.1, 6.18, 35.05], [6.89, 4.05, 33.93], [2.33, 4.06, 31.94], [1.22, 6.18, 29.93], [0.16, 3.98, 28.69], [4.49, 4.05, 52.99], [3.4, 1.91, 51.78], [5.74, 1.91, 49.86], [4.63, 4.04, 47.88], [3.51, 1.91, 46.76], [3.52, 1.91, 43.98], [4.63, 4.04, 42.85], [5.76, 1.91, 40.91], [3.44, 1.91, 38.96], [4.56, 4.04, 37.84], [4.56, 4.05, 35.05], [3.44, 1.91, 33.93], [5.74, 1.94, 31.97], [4.7, 4.02, 30.02], [3.36, 1.91, 28.73], [1.04, 10.45, 52.99], [6.85, 8.31, 51.78], [2.29, 8.32, 49.86], [1.18, 10.45, 47.88], [0.06, 8.31, 46.76], [0.06, 8.31, 43.98], [1.18, 10.45, 42.85], [2.31, 8.31, 40.91], [6.9, 8.31, 38.96], [1.11, 10.45, 37.84], [1.1, 10.45, 35.05], [6.89, 8.31, 33.93], [2.29, 8.3, 31.98], [1.19, 10.41, 30.04], [6.87, 8.24, 28.71], [4.49, 8.31, 52.99], [3.4, 6.18, 51.78], [5.74, 6.18, 49.86], [4.63, 8.31, 47.88], [3.51, 6.18, 46.76], [3.52, 6.18, 43.98], [4.63, 8.31, 42.85], [5.76, 6.18, 40.91], [3.44, 6.18, 38.96], [4.56, 8.31, 37.84], [4.56, 8.31, 35.05], [3.44, 6.18, 33.93], [5.82, 6.15, 31.95], [4.66, 8.33, 30.13], [3.65, 6.17, 29.08], [4.49, 12.58, 52.99], [3.4, 10.45, 51.78], [5.74, 10.45, 49.86], [4.63, 12.58, 47.88], [3.51, 10.45, 46.76], [3.52, 10.45, 43.98], [4.63, 12.58, 42.85], [5.76, 10.45, 40.91], [3.44, 10.45, 38.96], [4.56, 12.58, 37.84], [4.56, 12.58, 35.05], [3.44, 10.45, 33.93], [5.79, 10.45, 32.01], [4.67, 12.62, 29.97], [3.57, 10.47, 29.09]], "relaxed_positions_A": [[4.91, 7.38, 7.58], [0.04, 10.2, 7.49], [1.44, 1.94, 7.69], [1.24, 4.51, 8.22], [4.88, 10.96, 7.98], [6.03, 0.42, 8.27], [2.39, 6.67, 8.24], [3.73, 1.69, 8.69], [0.07, 1.72, 8.56], [3.61, 7.8, 8.45], [0.26, 8.15, 8.35], [6.03, 3.08, 8.49], [3.04, 9.32, 8.46], [1.33, 11.63, 8.65], [4.84, 5.22, 8.96], [4.12, 7.47, 9.99], [3.43, 12.4, 9.66], [0.6, 1.48, 10.1], [2.82, 3.83, 9.9], [0.01, 5.54, 10.02], [5.65, 10.28, 10.3], [2.15, 6.47, 11.02], [5.64, 12.79, 11.02], [0.73, 8.53, 10.96], [4.46, 2.22, 11.23], [3.37, 9.83, 11.18], [3.46, 3.5, 11.39], [6.84, 9.91, 11.35], [6.85, 3.43, 11.49], [0.98, 11.16, 11.31], [4.25, 4.86, 11.8], [2.14, 0.49, 11.75], [5.6, 7.0, 11.79], [2.38, 3.06, 12.54], [3.45, 7.87, 12.69], [6.18, 9.65, 12.84], [4.18, 12.03, 12.86], [0.0, 1.0, 13.0], [1.08, 5.81, 13.15], [1.28, 8.33, 13.92], [4.73, 1.92, 13.92], [6.18, 3.95, 13.93], [2.38, 10.54, 14.23], [3.45, 5.43, 14.26], [0.0, 5.37, 14.3], [3.45, 11.77, 14.3], [0.0, 11.71, 14.34], [5.83, 6.59, 14.37], [2.73, 0.38, 14.67], [1.28, 2.4, 14.68], [4.73, 8.81, 14.68], [4.53, 11.32, 15.45], [3.45, 3.33, 15.6], [0.72, 5.11, 15.74], [2.73, 7.48, 15.76], [0.0, 9.26, 15.91], [5.83, 1.27, 16.06], [2.17, 10.19, 16.83], [5.62, 3.78, 16.83], [0.72, 12.21, 16.84], [4.53, 6.0, 17.13], [3.45, 0.89, 17.17], [3.45, 7.23, 17.21], [0.0, 0.82, 17.21], [0.0, 7.16, 17.25], [1.08, 2.05, 17.28], [4.18, 8.64, 17.58], [2.17, 4.26, 17.58], [5.62, 10.67, 17.58], [2.38, 6.78, 18.35], [3.45, 11.6, 18.51], [6.18, 0.56, 18.65], [4.18, 2.94, 18.67], [0.0, 4.72, 18.81], [1.08, 9.53, 18.97], [1.28, 12.05, 19.74], [4.73, 5.64, 19.74], [6.18, 7.67, 19.74], [2.38, 1.45, 20.04], [3.45, 9.15, 20.07], [0.0, 9.09, 20.11], [3.45, 2.68, 20.11], [0.0, 2.62, 20.15], [5.83, 10.31, 20.19], [2.73, 4.1, 20.48], [1.28, 6.12, 20.49], [4.73, 12.53, 20.49], [4.53, 2.24, 21.26], [3.45, 7.05, 21.42], [0.72, 8.83, 21.56], [2.73, 11.2, 21.58], [0.01, 0.21, 21.68], [5.79, 4.95, 21.95], [2.18, 1.09, 22.62], [5.63, 7.52, 22.62], [0.8, 3.18, 22.66], [4.48, 9.69, 22.98], [3.4, 4.61, 23.0], [3.46, 10.96, 23.02], [0.02, 4.55, 23.06], [6.88, 10.9, 23.05], [1.02, 5.84, 23.13], [4.22, 12.37, 23.32], [2.2, 8.06, 23.38], [5.65, 1.59, 23.38], [2.37, 10.61, 24.18], [3.45, 2.45, 24.39], [6.3, 4.24, 24.55], [4.28, 6.66, 24.46], [6.89, 8.5, 24.59], [0.98, 0.51, 24.66], [1.36, 2.87, 25.57], [4.81, 9.25, 25.62], [6.16, 11.4, 25.45], [2.53, 5.03, 25.64], [3.53, 12.73, 25.83], [6.86, 0.01, 25.85], [3.42, 6.39, 25.82], [0.2, 6.41, 25.81], [5.77, 1.22, 25.98], [2.48, 7.7, 26.0], [1.3, 9.93, 26.31], [4.69, 3.51, 26.26], [4.48, 6.15, 27.05], [3.5, 10.64, 27.06], [0.9, 12.57, 27.15], [1.04, 1.91, 52.98], [6.85, 12.59, 51.78], [2.29, 12.59, 49.85], [1.17, 1.91, 47.88], [0.06, 12.58, 46.75], [0.06, 12.58, 43.97], [1.18, 1.91, 42.85], [2.31, 12.58, 40.9], [6.89, 12.58, 38.96], [1.11, 1.91, 37.83], [1.1, 1.91, 35.05], [6.89, 12.59, 33.93], [2.36, 12.6, 32.01], [1.19, 1.92, 30.2], [0.19, 12.62, 29.15], [1.04, 6.18, 52.98], [6.85, 4.05, 51.78], [2.29, 4.05, 49.85], [1.17, 6.18, 47.88], [0.06, 4.05, 46.75], [0.06, 4.04, 43.97], [1.18, 6.18, 42.85], [2.31, 4.05, 40.9], [6.89, 4.05, 38.96], [1.11, 6.18, 37.83], [1.1, 6.18, 35.05], [6.89, 4.05, 33.93], [2.33, 4.05, 31.96], [1.23, 6.17, 29.92], [0.16, 3.98, 28.7], [4.49, 4.05, 52.98], [3.4, 1.91, 51.78], [5.74, 1.92, 49.85], [4.63, 4.05, 47.88], [3.51, 1.91, 46.75], [3.51, 1.91, 43.97], [4.63, 4.05, 42.85], [5.76, 1.91, 40.9], [3.44, 1.91, 38.96], [4.56, 4.05, 37.83], [4.55, 4.05, 35.05], [3.44, 1.91, 33.93], [5.73, 1.95, 31.97], [4.69, 4.02, 29.98], [3.33, 1.91, 28.73], [1.04, 10.45, 52.98], [6.85, 8.32, 51.78], [2.29, 8.32, 49.85], [1.17, 10.45, 47.88], [0.06, 8.32, 46.75], [0.06, 8.31, 43.97], [1.18, 10.45, 42.85], [2.31, 8.32, 40.9], [6.89, 8.31, 38.96], [1.11, 10.45, 37.83], [1.1, 10.45, 35.05], [6.89, 8.32, 33.93], [2.29, 8.3, 31.99], [1.18, 10.42, 30.03], [6.86, 8.25, 28.73], [4.49, 8.32, 52.98], [3.4, 6.18, 51.78], [5.74, 6.18, 49.85], [4.63, 8.32, 47.88], [3.51, 6.18, 46.75], [3.51, 6.18, 43.97], [4.63, 8.31, 42.85], [5.76, 6.18, 40.9], [3.44, 6.18, 38.96], [4.56, 8.32, 37.83], [4.55, 8.32, 35.05], [3.44, 6.18, 33.93], [5.83, 6.16, 31.95], [4.65, 8.33, 30.11], [3.65, 6.18, 29.07], [4.49, 12.59, 52.98], [3.4, 10.45, 51.78], [5.74, 10.45, 49.85], [4.63, 12.58, 47.88], [3.51, 10.45, 46.75], [3.51, 10.45, 43.97], [4.63, 12.58, 42.85], [5.76, 10.45, 40.9], [3.44, 10.45, 38.96], [4.56, 12.58, 37.83], [4.55, 12.59, 35.05], [3.44, 10.45, 33.93], [5.79, 10.45, 32.01], [4.67, 12.63, 29.96], [3.57, 10.48, 29.08]], "largest_force_eV_per_A": 0.068}, "notes_on_the_results": {"warnings": ["Sr₃SiO₅'s bare levels, and so the dipole, are those of its partly filled plane, and may be far from a real surface's. So may the line-up, where the crystals hardly bond.", "Alone, the slab of SrIn₂P₂ has states deep in its gap, as a face that isn't fully reconstructed does. Its bare levels, the dipole and the work may therefore be far from a real surface's, and so may the line-up where the crystals hardly bond.", "The joined cell has next to no gap in r²SCAN, so the offsets depend on how the states there are filled.", "Alone, the slab of Sr₃SiO₅ has rearranged, moving an atom of O by 1.3 Å. Its bare levels are that slab's, and the work is measured against it."]}, "run_times": ["structure search with the learned potential PET-MAD and D3 (216 atoms): 718 s on 16 vCPUs (AMD EPYC).", "r²SCAN+rVV10 potentials and edges of a bulk crystal in our DFT code, 2 runs (10 to 36 atoms): 7 to 10 s each on 16 vCPUs (AMD EPYC, Intel Xeon).", "HSE06 band edges of a bulk crystal in our DFT code (36 atoms): 8 s on 60 vCPUs (AMD EPYC).", "HSE06 band edges of a bulk crystal in our DFT code (10 atoms): 7 s on 16 vCPUs (AMD EPYC).", "r²SCAN+rVV10 relaxation of a slab in our DFT code, 5 runs (90 to 216 atoms): 91 to 914 s each on 16 vCPUs (AMD EPYC, Intel Xeon).", "r²SCAN+rVV10 single point of a slab in our DFT code, 5 runs (90 to 216 atoms): 73 to 584 s each on 16 vCPUs (AMD EPYC)."]}